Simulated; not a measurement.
{"material": "P2₁/c Ba₃As₁₄(010) on Amm2 BaTiO₃(010)", "family": "junctions of semiconductors and insulators", "design": {"substrate": "BaTiO3 Amm2", "film": "Ba3As14", "fit": 1}, "method": "One abrupt interface between two stoichiometric slabs in vacuum, at 0 K, with the film strained to the substrate. Indices are on the axes of each space group's standard setting. Each crystal was relaxed beforehand in r²SCAN+rVV10 in VASP. The learned potential PET-MAD ranked its faces and endings, and with D3 chose the arrangement, and but for magnetic metals and some other magnets set the film's thinning and inner displacements and each slab's far face, which DFT holds as they are. r²SCAN+rVV10 in our DFT code (PAW, 480 eV, dipole correction) relaxed up to 6 Å on each side of the interface, and the same atoms of each slab alone, for up to three pairs of endings. The values are those of the pair with the highest work of separation less the cost of its two cuts, which is the potential's less what the bare slabs gain in DFT. Band edges are those of the unstrained bulk crystals in HSE06, plus any spin–orbit shift from r²SCAN in VASP, lined up by the atoms' potentials in each slab's middle, and followed to the interface along any field there.", "check_against_measurements": {"summary": "The valence offsets were compared with published measurements on 103 pairs, whatever face was measured, and the conduction offsets on 40, many of them derived from measured gaps. They were 0.91 and 0.93 eV off (root mean square). Half of the valence offsets were within 0.38 eV, but 19 missed by over 1 eV, and the worst by 3.9 eV. Sorted afterwards, those with a face that is said to be made neutral by a partly filled plane, or with a warning of a field, did no better than predicting no change, and those with a gap of over 6 eV were about 1.2 eV off. The work and the dipole are unchecked. About a fifth of the library was added after this comparison: most of its magnets, ordered alloys and semimetals, every crystal of over 24 atoms, and those with Pr, Nd or a noble gas.", "properties": {"valence offset": {"bar": "missed, with a mean error in a change of 0.92 eV, against a bar of 0.35 and 1.76 for predicting no change", "least_change_taken_as_resolved": "0.95 eV"}, "conduction offset": {"bar": "missed, with a mean error in a change of 0.70 eV, against a bar of 0.35 and 1.42 for predicting no change", "least_change_taken_as_resolved": "0.95 eV"}}}, "warnings": ["Only those faces of Ba₃As₁₄ that have small cells were tried, so it may have one of lower energy.", "Nothing tests how far the two crystals would react in time, or whether this interface could be grown. Other faces, endings or oxygen contents can give very different values."], "caution": "Some of these results are doubtful; see the notes after them.", "substrate": {"formula": "BaTiO3", "space_group": "Amm2", "lattice_lengths_A": [3.972, 5.668, 5.683], "face": "(010)", "cells_in_the_ending": 1, "outer_planes_before_relaxing": "O, BaTiO at 1.4 Å, O₂ at 2.8 Å (the cut goes through a plane of O₂, and leaves it partly filled, with O)", "on_the_relaxed_bare_face": "each element's outermost atom lies at a depth of 0.0 Å for O, 1.1 Å for Ba and 1.2 Å for Ti", "hse06_gap_eV": 3.52, "r2scan_rvv10_gap_without_spin_orbit_coupling_eV": 2.44, "spin_orbit_coupling_included": true, "bare_ionisation_energy_eV": 6.99, "bare_electron_affinity_eV": 3.48}, "film": {"formula": "Ba3As14", "space_group": "P2_1/c", "lattice_lengths_A": [6.878, 13.681, 12.175], "face": "(010)", "cells_in_the_ending": 1, "outer_planes_before_relaxing": "As, As at 0.8 Å, As at 1.3 Å, BaAs at 1.8 Å (the cut goes through a plane of As₂, and leaves it partly filled, with As)", "on_the_relaxed_bare_face": "each element's outermost atom lies at a depth of 0.0 Å for As and 2.1 Å for Ba", "note": "The lattice lengths are the unstrained crystal's, and the bare levels the strained film's.", "hse06_gap_eV": 1.76, "r2scan_rvv10_gap_without_spin_orbit_coupling_eV": 1.4, "spin_orbit_coupling_included": true, "bare_ionisation_energy_eV": 5.51, "bare_electron_affinity_eV": 3.75}, "fit": "1 cell of Ba₃As₁₄(010) on 3 of BaTiO₃(010), with [100] along [10-1], in 67.7 Å² and 173 atoms; the film is strained by +0.8% and −3.0% in the plane and +1.2% along its normal", "values": {"valence_offset_eV": 1.99, "conduction_offset_eV": 0.23, "work_of_separation_J_per_m2": 0.29, "shortest_distance_across_A": 1.78, "interface_dipole_eV": 0.51, "alignment": "staggered (type II), with the lower conduction edge in BaTiO₃ and the higher valence edge in Ba₃As₁₄"}, "standard_errors": {}, "definitions": {"valence_offset_eV": "The film's valence edge less the substrate's.", "conduction_offset_eV": "The film's conduction edge less the substrate's.", "work_of_separation_J_per_m2": "The energy to part the interface into two relaxed slabs, with the film still strained.", "shortest_distance_across_A": "The shortest distance between an atom of the substrate and one of the film.", "interface_dipole_eV": "How far joining raises the film's levels against the substrate's, from where a common vacuum level puts them."}, "search": ["the learned potential PET-MAD, with D3's dispersion, relaxed 32 placings, and has a work of separation of 0.60 J/m² for this one", "BaTiO₃ ends, before relaxing and in one cell of its face, in O, BaTiO at 1.4 Å, O₂ at 2.8 Å (the cut goes through a plane of O₂, and leaves it partly filled, with O)", "Ba₃As₁₄ ends, before relaxing and in one cell of its face, in As, As at 0.8 Å, As at 1.3 Å, BaAs at 1.8 Å (the cut goes through a plane of As₂, and leaves it partly filled, with As)"], "other_endings": [], "bonding": "shortest distance across 1.78 Å (As–O, the film's atom first); contacts within 1.17 times their covalent radii and 0.7 Å of both atoms' shortest: As–O 1.5 per nm² at 1.78 Å, Ba–O 1.5 per nm² at 2.45 Å, As–Ba 3.0 per nm² at 3.41–3.61 Å", "structure": {"cell_A": [[3.972, 5.683, 0.0], [-7.943, 5.683, 0.0], [0.0, 0.0, 64.0]], "symbols": "O Ba Ti O O O Ba Ti O O O Ba Ti O O O Ba Ti O O O Ba Ti O O O Ba Ti O O O Ba Ti O O O Ba Ti O O O Ba Ti O O O Ba Ti O O O Ba Ti O O O Ba Ti O O O Ba Ti O O O Ba Ti O O O Ba Ti O O O Ba Ti O O O Ba Ti O O O Ba Ti O O O Ba Ti O O O Ba Ti O O O Ba Ti O O As As As Ba As As As As Ba As As As As Ba As As As As As As Ba As As As As Ba As As As As Ba As As As As As As Ba As As As As Ba As As As As Ba As As As As As As Ba As As As As Ba As As As As Ba As As As", "substrate_atoms": 105, "positions_from_the_learned_potential_A": [[-1.99, 7.1, 7.56], [-3.97, 5.69, 8.62], [-1.98, 8.31, 8.81], [-3.98, 8.7, 8.72], [-1.99, 7.2, 10.23], [-5.96, 4.43, 10.11], [-3.97, 8.54, 11.6], [-5.95, 5.6, 11.55], [-3.97, 5.75, 11.56], [-5.96, 4.35, 12.97], [-1.99, 7.2, 13.02], [-3.97, 5.69, 14.41], [-1.99, 8.47, 14.41], [-3.97, 8.6, 14.41], [-1.99, 7.2, 15.8], [-5.96, 4.35, 15.85], [-3.97, 8.53, 17.24], [-5.96, 5.62, 17.24], [-3.97, 5.76, 17.24], [-5.96, 4.35, 18.64], [-1.99, 7.2, 18.68], [-3.97, 5.69, 20.08], [-1.99, 8.47, 20.08], [-3.97, 8.6, 20.08], [-1.98, 7.18, 21.5], [-5.95, 4.35, 21.58], [-3.98, 8.58, 22.89], [-5.99, 5.64, 22.93], [-3.93, 5.78, 22.96], [-5.92, 4.49, 24.42], [-1.99, 7.24, 24.3], [-3.97, 5.79, 25.9], [-2.0, 8.42, 25.68], [-3.97, 8.8, 25.74], [-2.01, 7.29, 26.99], [-5.96, 7.1, 7.56], [0.0, 0.01, 8.62], [-5.95, 8.31, 8.81], [-0.0, 3.01, 8.72], [-5.96, 7.2, 10.23], [1.98, 4.43, 10.11], [0.0, 2.85, 11.6], [1.99, 5.6, 11.55], [-0.0, 0.06, 11.56], [1.99, 4.35, 12.97], [-5.96, 7.2, 13.02], [0.0, 0.01, 14.41], [-5.96, 8.47, 14.41], [0.0, 2.92, 14.41], [-5.96, 7.2, 15.8], [1.99, 4.35, 15.85], [0.0, 2.85, 17.24], [1.99, 5.62, 17.24], [0.0, 0.08, 17.24], [1.99, 4.35, 18.64], [-5.96, 7.2, 18.68], [0.0, 0.01, 20.08], [-5.96, 8.47, 20.08], [0.0, 2.92, 20.08], [-5.95, 7.21, 21.5], [1.99, 4.36, 21.59], [0.0, 2.9, 22.86], [1.92, 5.65, 22.92], [0.04, 0.11, 22.98], [1.98, 4.49, 24.46], [-5.94, 7.24, 24.36], [0.02, 0.12, 25.74], [-5.96, 8.47, 25.67], [0.01, 3.06, 25.76], [-5.93, 7.4, 27.13], [1.98, 7.1, 7.56], [0.0, 5.69, 8.62], [-1.98, 2.63, 8.81], [-3.98, 3.01, 8.72], [-1.99, 1.51, 10.23], [-1.99, 4.43, 10.11], [-3.97, 2.85, 11.6], [-1.98, 5.6, 11.55], [-0.0, 5.75, 11.56], [-1.99, 4.35, 12.97], [-1.99, 1.51, 13.02], [0.0, 5.69, 14.41], [-1.99, 2.78, 14.41], [-3.97, 2.92, 14.41], [-1.99, 1.51, 15.8], [-1.99, 4.35, 15.85], [-3.97, 2.85, 17.24], [-1.99, 5.62, 17.24], [-0.0, 5.76, 17.24], [-1.99, 4.35, 18.64], [-1.99, 1.51, 18.68], [0.0, 5.69, 20.08], [-1.99, 2.78, 20.08], [-3.97, 2.92, 20.08], [-1.98, 1.52, 21.5], [-1.98, 4.36, 21.59], [-3.99, 2.89, 22.87], [-2.04, 5.69, 22.9], [0.03, 5.79, 22.97], [-1.97, 4.45, 24.45], [-1.96, 1.58, 24.3], [-0.03, 5.8, 25.94], [-2.01, 2.85, 25.54], [-3.92, 3.04, 25.71], [-1.97, 1.5, 26.98], [-3.18, 8.29, 56.44], [-3.39, 10.5, 55.47], [2.16, 4.94, 55.02], [-0.86, 7.4, 54.33], [-4.34, 7.03, 54.82], [1.92, 2.88, 53.86], [-2.45, 10.0, 53.25], [-1.7, 4.85, 52.45], [-0.63, 0.88, 52.36], [-3.91, 8.22, 52.58], [-3.03, 3.06, 51.62], [0.53, 4.76, 51.35], [-1.24, 6.32, 50.47], [-4.9, 5.53, 50.32], [0.46, 2.86, 49.91], [-1.93, 2.82, 49.44], [-4.12, 10.75, 49.42], [-2.14, 5.08, 48.61], [-3.92, 8.5, 48.58], [-1.52, 8.54, 48.12], [1.06, 5.53, 47.72], [-7.17, 6.3, 47.56], [-5.44, 4.74, 46.64], [-5.02, 8.78, 46.4], [-1.7, 2.55, 45.56], [-2.69, 6.57, 45.55], [-3.66, 10.58, 45.53], [-0.36, 4.36, 44.7], [0.07, 8.38, 44.45], [1.81, 6.82, 43.54], [-6.43, 7.61, 43.38], [-3.85, 4.58, 42.99], [-1.46, 4.63, 42.52], [-3.23, 8.07, 42.5], [-1.24, 2.38, 41.68], [-3.44, 10.32, 41.65], [2.11, 4.58, 41.18], [-0.47, 7.61, 40.8], [-4.15, 6.83, 40.65], [-5.88, 8.38, 39.72], [-2.34, 10.04, 39.48], [-1.67, 4.9, 38.65], [-0.7, 0.88, 38.63], [-3.68, 8.23, 38.62], [-3.02, 3.09, 37.78], [0.52, 4.74, 37.53], [-1.21, 6.31, 36.62], [-4.9, 5.53, 36.47], [0.46, 2.86, 36.06], [-1.93, 2.82, 35.59], [-4.12, 10.75, 35.57], [-2.14, 5.08, 34.76], [-3.92, 8.5, 34.73], [-1.52, 8.54, 34.27], [1.06, 5.44, 33.92], [-7.23, 6.37, 33.73], [-5.43, 4.82, 32.88], [-4.92, 8.77, 32.49], [-2.43, 2.48, 31.9], [-2.59, 6.37, 31.88], [-3.65, 10.64, 31.71], [-0.59, 3.82, 31.05], [-0.44, 8.61, 30.51], [0.99, 6.64, 29.99], [-6.12, 7.38, 29.65], [-3.87, 4.8, 29.1], [-1.51, 4.34, 28.81], [-1.27, 1.94, 28.6]], "relaxed_positions_A": [[-1.99, 7.1, 7.56], [-3.97, 5.69, 8.62], [-1.98, 8.31, 8.81], [-3.98, 8.7, 8.72], [-1.99, 7.2, 10.23], [-5.96, 4.43, 10.11], [-3.97, 8.54, 11.6], [-5.95, 5.6, 11.55], [-3.97, 5.75, 11.56], [-5.96, 4.35, 12.97], [-1.99, 7.2, 13.02], [-3.97, 5.69, 14.41], [-1.99, 8.47, 14.41], [-3.97, 8.6, 14.41], [-1.99, 7.2, 15.8], [-5.96, 4.35, 15.85], [-3.97, 8.53, 17.24], [-5.96, 5.62, 17.24], [-3.97, 5.76, 17.24], [-5.96, 4.35, 18.64], [-1.99, 7.2, 18.68], [-3.97, 5.69, 20.08], [-1.99, 8.47, 20.08], [-3.97, 8.6, 20.08], [-1.98, 7.15, 21.51], [-5.96, 4.33, 21.57], [-3.97, 8.59, 22.89], [-5.95, 5.66, 22.9], [-3.97, 5.77, 22.96], [-5.94, 4.47, 24.44], [-2.0, 7.23, 24.3], [-3.98, 5.79, 25.83], [-1.99, 8.41, 25.68], [-3.98, 8.76, 25.75], [-2.02, 7.25, 26.97], [-5.96, 7.1, 7.56], [0.0, 0.01, 8.62], [-5.95, 8.31, 8.81], [-0.0, 3.01, 8.72], [-5.96, 7.2, 10.23], [1.98, 4.43, 10.11], [0.0, 2.85, 11.6], [1.99, 5.6, 11.55], [-0.0, 0.06, 11.56], [1.99, 4.35, 12.97], [-5.96, 7.2, 13.02], [0.0, 0.01, 14.41], [-5.96, 8.47, 14.41], [0.0, 2.92, 14.41], [-5.96, 7.2, 15.8], [1.99, 4.35, 15.85], [0.0, 2.85, 17.24], [1.99, 5.62, 17.24], [0.0, 0.08, 17.24], [1.99, 4.35, 18.64], [-5.96, 7.2, 18.68], [0.0, 0.01, 20.08], [-5.96, 8.47, 20.08], [0.0, 2.92, 20.08], [-5.96, 7.18, 21.51], [1.99, 4.34, 21.59], [0.01, 2.91, 22.87], [1.97, 5.68, 22.89], [-0.0, 0.09, 22.98], [1.97, 4.47, 24.49], [-5.95, 7.25, 24.35], [0.03, 0.1, 25.74], [-5.95, 8.49, 25.64], [-0.03, 3.03, 25.77], [-5.95, 7.38, 27.12], [1.98, 7.1, 7.56], [0.0, 5.69, 8.62], [-1.98, 2.63, 8.81], [-3.98, 3.01, 8.72], [-1.99, 1.51, 10.23], [-1.99, 4.43, 10.11], [-3.97, 2.85, 11.6], [-1.98, 5.6, 11.55], [-0.0, 5.75, 11.56], [-1.99, 4.35, 12.97], [-1.99, 1.51, 13.02], [0.0, 5.69, 14.41], [-1.99, 2.78, 14.41], [-3.97, 2.92, 14.41], [-1.99, 1.51, 15.8], [-1.99, 4.35, 15.85], [-3.97, 2.85, 17.24], [-1.99, 5.62, 17.24], [0.0, 5.76, 17.24], [-1.99, 4.35, 18.64], [-1.99, 1.51, 18.68], [0.0, 5.69, 20.08], [-1.99, 2.78, 20.08], [-3.97, 2.92, 20.08], [-1.99, 1.48, 21.51], [-1.98, 4.34, 21.58], [-3.99, 2.91, 22.88], [-1.98, 5.71, 22.87], [-0.0, 5.77, 22.98], [-1.99, 4.42, 24.48], [-1.98, 1.57, 24.31], [-0.03, 5.79, 25.88], [-2.0, 2.85, 25.54], [-3.94, 3.01, 25.73], [-1.98, 1.48, 27.03], [-3.21, 8.31, 56.47], [-3.42, 10.52, 55.5], [2.13, 4.97, 55.04], [-0.89, 7.42, 54.36], [-4.37, 7.05, 54.85], [1.89, 2.9, 53.89], [-2.47, 10.02, 53.28], [-1.72, 4.87, 52.48], [-0.66, 0.9, 52.38], [-3.94, 8.24, 52.61], [-3.06, 3.08, 51.65], [0.51, 4.78, 51.38], [-1.27, 6.34, 50.5], [-4.92, 5.55, 50.34], [0.44, 2.88, 49.94], [-1.96, 2.84, 49.47], [-4.15, 10.77, 49.45], [-2.17, 5.1, 48.64], [-3.95, 8.52, 48.6], [-1.55, 8.56, 48.14], [1.03, 5.55, 47.75], [-7.2, 6.32, 47.59], [-5.46, 4.76, 46.67], [-5.04, 8.8, 46.43], [-1.72, 2.57, 45.59], [-2.71, 6.59, 45.58], [-3.69, 10.6, 45.56], [-0.38, 4.38, 44.73], [0.05, 8.4, 44.48], [1.78, 6.84, 43.56], [-6.45, 7.63, 43.41], [-3.88, 4.6, 43.02], [-1.48, 4.65, 42.55], [-3.25, 8.09, 42.53], [-1.27, 2.4, 41.7], [-3.47, 10.34, 41.68], [2.08, 4.6, 41.21], [-0.5, 7.63, 40.83], [-4.18, 6.85, 40.68], [-5.91, 8.4, 39.75], [-2.37, 10.06, 39.5], [-1.7, 4.92, 38.67], [-0.73, 0.9, 38.66], [-3.71, 8.25, 38.64], [-3.05, 3.12, 37.81], [0.49, 4.76, 37.56], [-1.24, 6.33, 36.65], [-4.92, 5.55, 36.49], [0.44, 2.88, 36.09], [-1.96, 2.84, 35.62], [-4.15, 10.77, 35.6], [-2.17, 5.1, 34.79], [-3.95, 8.52, 34.75], [-1.55, 8.56, 34.29], [1.04, 5.46, 33.9], [-7.27, 6.38, 33.75], [-5.49, 4.83, 32.87], [-4.97, 8.74, 32.53], [-2.36, 2.49, 31.92], [-2.6, 6.39, 31.86], [-3.71, 10.62, 31.72], [-0.5, 3.83, 31.07], [-0.39, 8.67, 30.53], [0.96, 6.64, 30.06], [-6.08, 7.36, 29.56], [-3.81, 4.78, 29.08], [-1.43, 4.33, 28.86], [-1.29, 1.9, 28.61]], "largest_force_eV_per_A": 0.073}, "notes_on_the_results": {"warnings": ["The slab of BaTiO₃ carries a field, by which its levels are put 0.19 eV lower at the interface than in its middle. The values are less sure for that.", "BaTiO₃'s bare levels, and so the dipole, are those of its partly filled plane, and may be far from a real surface's. So may the line-up, where the crystals hardly bond.", "Ba₃As₁₄'s bare levels, and so the dipole, are those of its partly filled plane, and may be far from a real surface's. So may the line-up, where the crystals hardly bond.", "The joined cell has next to no gap in r²SCAN, so the offsets depend on how the states there are filled."]}, "run_times": ["structure search with the learned potential PET-MAD and D3 (173 atoms): 518 s on 16 vCPUs (AMD EPYC).", "r²SCAN+rVV10 potentials and edges of a bulk crystal in our DFT code, 2 runs (5 to 34 atoms): 16 to 17 s each on 16 vCPUs (AMD EPYC, Intel Xeon).", "HSE06 band edges of a bulk crystal in our DFT code (5 atoms): 19 s on 16 vCPUs (Intel Xeon).", "HSE06 band edges of a bulk crystal in our DFT code (34 atoms): 66 s on 60 vCPUs (Intel Xeon).", "r²SCAN+rVV10 relaxation of a slab in our DFT code, 3 runs (68 to 173 atoms): 97 to 1,540 s each on 16 vCPUs (Intel Xeon).", "r²SCAN+rVV10 single point of a slab in our DFT code, 3 runs (68 to 173 atoms): 73 to 398 s each on 16 vCPUs (Intel Xeon)."]}